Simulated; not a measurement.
{"formula": "PdSb2O6", "space_group": "P4_2/mnm", "property": "phonon spectrum", "method": {"name": "harmonic phonons by finite displacements in r²SCAN", "program": "The DFT code for the forces and phonopy 4.13 for the interpolation, with our own scripts for the force constants and sums", "known_error": "In our tests on crystals that r²SCAN makes magnetic metals, the highest optical frequency at Γ, without any longitudinal shift, was typically 4% from the measured one and at worst 19% (12 crystals), but it gave a stable ferromagnet (hcp Co) a large imaginary mode in two programs."}, "notes": ["The force constants are from frozen waves at 8 distinct wavevectors, on a superlattice that is at least 9 Å across.", "Its magnetic state has less symmetry than its space group, as has any distortion that comes with it, which can split modes, and where it makes two kinds of one named point, the softer is listed.", "The sums over the modes are given whether or not the crystal survives to each temperature, and leave out anharmonicity, thermal expansion and the spins' part.", "The k-points can move a metal's low modes far: in our tests a denser mesh raised one by half in one metal, and made a large imaginary one real in another.", "The spectrum is that of this magnetic state, and weak moments that the real metal lacks could hide an instability.", "An instability that the Fermi surface causes between the calculated wavevectors could be missed, as could a weak one to a uniform strain.", "The Debye temperature is that of a Debye spectrum with the same mean frequency, and can lie far from the usual one, which rests on the sound waves.", "The dispersion's lines are in the reciprocal axes of the conventional cell, and run from Γ up to the wave that doubles the primitive cell. A point with * is interpolated, which is least sure for the lowest branches, and can make a real mode imaginary. On a superlattice under 10 Å across, a low mode with * can be off by half or more, as one was in our test of HfVGe. The moments make some equivalent directions unlike. Each line is only one of those, and its indices don't say which. Here the interpolation may well make the lowest modes too soft. Without the LO–TO splitting, its longitudinal modes may be too low at ζ = 0, and any interpolated point is less sure.", "The values leave out spin–orbit coupling.", "The remaining notes are on the crystal's structure and ground state.", "r²SCAN can choose the wrong magnetic order, or give one to a crystal that really has none."], "caution": "Some of these results are doubtful; see the notes after them.", "structure": {"cell": {"a": 4.765, "c": 9.474}, "sites": [["Pd", "2a", 0, 0, 0], ["Sb", "4e", 0, 0, 0.3321], ["O", "4f", 0.3182, 0.3182, 0], ["O", "8j", 0.2962, 0.2962, 0.3199]], "relaxed_in": "r²SCAN", "starting_structure": "a guess, made by putting other elements into another crystal's structure, and relaxing or resizing it with learned potentials"}, "values": {"has_imaginary_modes": false, "highest_frequency_cm-1": 760, "optical_frequencies_at_gamma_cm-1": [83, 103, 103, 122, 122, 154, 154, 191, 191, 218, 218, 221, 227, 236, 244, 244, 249, 257, 257, 262, 262, 262, 296, 296, 301, 367, 372, 448, 448, 449, 468, 468, 474, 485, 528, 528, 544, 556, 556, 585, 588, 603, 627, 627, 640, 640, 649, 697, 701, 750, 760], "frequencies_at_zone_boundary_cm-1": {"Z": [51, 51, 64, 64, 116, 116, 131, 131, 146, 146, 178, 178, 193, 193, 228, 228, 241, 241, 246, 246, 250, 250, 272, 272, 290, 290, 296, 296, 370, 370, 456, 456, 460, 460, 480, 480, 530, 530, 532, 532, 555, 555, 592, 592, 625, 625, 638, 638, 641, 641, 697, 697, 756, 756], "M": [89, 89, 111, 111, 118, 118, 127, 127, 180, 180, 191, 191, 209, 209, 217, 217, 233, 233, 255, 255, 257, 257, 271, 271, 278, 278, 321, 321, 352, 352, 453, 453, 453, 453, 479, 479, 484, 484, 533, 533, 563, 563, 563, 563, 626, 626, 638, 638, 697, 697, 719, 719, 723, 723], "A": [97, 97, 103, 103, 120, 120, 168, 168, 175, 175, 185, 185, 207, 207, 207, 207, 209, 209, 253, 253, 258, 258, 262, 262, 296, 296, 335, 335, 342, 342, 455, 455, 465, 465, 468, 468, 481, 481, 535, 535, 563, 563, 563, 563, 623, 623, 640, 640, 698, 698, 719, 719, 724, 724], "X": [104, 104, 133, 133, 145, 145, 146, 146, 156, 156, 165, 165, 189, 189, 216, 216, 218, 218, 246, 246, 266, 266, 274, 274, 292, 292, 321, 321, 349, 349, 439, 439, 462, 462, 473, 473, 498, 498, 524, 524, 554, 554, 558, 558, 625, 625, 638, 638, 707, 707, 720, 720, 735, 735], "R": [118, 118, 131, 131, 134, 134, 149, 149, 159, 159, 170, 170, 207, 207, 208, 208, 222, 222, 232, 232, 248, 248, 266, 266, 306, 306, 334, 334, 336, 336, 452, 452, 453, 453, 480, 480, 493, 493, 534, 534, 544, 544, 558, 558, 628, 628, 635, 635, 708, 708, 724, 724, 732, 732]}, "dispersion_cm-1": {"(ζ, 0, 0)": {"ζ = 0": [0, 0, 0, 83, 103, 103, 122, 122, 154, 154, 191, 191, 218, 218, 221, 227, 236, 244, 244, 249, 257, 257, 262, 262, 262, 296, 296, 301, 367, 372, 448, 448, 449, 468, 468, 474, 485, 528, 528, 544, 556, 556, 585, 588, 603, 627, 627, 640, 640, 649, 697, 701, 750, 760], "ζ = 1/4*": [55, 84, 93, 120, 121, 123, 127, 134, 139, 161, 171, 177, 193, 223, 225, 226, 236, 239, 241, 242, 257, 271, 273, 273, 274, 281, 297, 314, 356, 370, 439, 444, 462, 462, 466, 475, 487, 522, 523, 535, 555, 557, 563, 570, 606, 637, 637, 641, 671, 677, 702, 705, 745, 759], "ζ = 1/2": [104, 104, 133, 133, 145, 145, 146, 146, 156, 156, 165, 165, 189, 189, 216, 216, 218, 218, 246, 246, 266, 266, 274, 274, 292, 292, 321, 321, 349, 349, 439, 439, 462, 462, 473, 473, 498, 498, 524, 524, 554, 554, 558, 558, 625, 625, 638, 638, 707, 707, 720, 720, 735, 735]}, "(ζ, ζ, 0)": {"ζ = 0": [0, 0, 0, 83, 103, 103, 122, 122, 154, 154, 191, 191, 218, 218, 221, 227, 236, 244, 244, 249, 257, 257, 262, 262, 262, 296, 296, 301, 367, 372, 448, 448, 449, 468, 468, 474, 485, 528, 528, 544, 556, 556, 585, 588, 603, 627, 627, 640, 640, 649, 697, 701, 750, 760], "ζ = 1/4*": [59, 77, 114, 120, 132, 138, 144, 152, 157, 163, 166, 170, 186, 191, 224, 235, 236, 239, 251, 252, 256, 258, 269, 271, 283, 286, 297, 318, 349, 372, 434, 451, 457, 458, 474, 475, 484, 516, 525, 531, 553, 556, 561, 573, 613, 626, 637, 641, 690, 691, 700, 707, 739, 754], "ζ = 1/2": [89, 89, 111, 111, 118, 118, 127, 127, 180, 180, 191, 191, 209, 209, 217, 217, 233, 233, 255, 255, 257, 257, 271, 271, 278, 278, 321, 321, 352, 352, 453, 453, 453, 453, 479, 479, 484, 484, 533, 533, 563, 563, 563, 563, 626, 626, 638, 638, 697, 697, 719, 719, 723, 723]}, "(0, 0, ζ)": {"ζ = 0": [0, 0, 0, 83, 103, 103, 122, 122, 154, 154, 191, 191, 218, 218, 221, 227, 236, 244, 244, 249, 257, 257, 262, 262, 262, 296, 296, 301, 367, 372, 448, 448, 449, 468, 468, 474, 485, 528, 528, 544, 556, 556, 585, 588, 603, 627, 627, 640, 640, 649, 697, 701, 750, 760], "ζ = 1/4*": [28, 28, 68, 85, 85, 93, 136, 136, 141, 165, 185, 185, 187, 221, 223, 223, 230, 243, 243, 253, 253, 258, 268, 268, 277, 293, 293, 302, 368, 371, 451, 451, 465, 465, 477, 483, 489, 529, 529, 540, 556, 556, 589, 593, 611, 626, 626, 640, 640, 652, 696, 700, 752, 760], "ζ = 1/2": [51, 51, 64, 64, 116, 116, 131, 131, 146, 146, 178, 178, 193, 193, 228, 228, 241, 241, 246, 246, 250, 250, 272, 272, 290, 290, 296, 296, 370, 370, 456, 456, 460, 460, 480, 480, 530, 530, 532, 532, 555, 555, 592, 592, 625, 625, 638, 638, 641, 641, 697, 697, 756, 756]}}, "density_of_states": {"bin_width_cm-1": 40, "percent_of_modes": [0, 1, 5, 10, 8, 8, 12, 6, 4, 1, 0, 10, 4, 9, 3, 6, 2, 6, 4, 0]}, "mean_frequency_cm-1": 375, "mean_frequency_by_element_cm-1": {"Pd": 182, "Sb": 231, "O": 455}, "debye_temperature_of_the_mean_frequency_K": 719, "widest_gap_cm-1": 60, "branch_groups": [{"branches": 30, "range_cm-1": [0, 374], "kinetic_energy_percent": {"O": 44, "Sb": 37, "Pd": 19}}, {"branches": 14, "range_cm-1": [434, 593], "kinetic_energy_percent": {"O": 94}}, {"branches": 10, "range_cm-1": [602, 760], "kinetic_energy_percent": {"O": 96}}], "zero_point_energy_meV_per_atom": 69.7, "vibrational_free_energy_meV_per_atom": {"50 K": 70, "100 K": 68, "200 K": 60, "298 K": 45, "600 K": -37, "1000 K": -200}, "vibrational_entropy_J_per_K_mol_atoms": {"50 K": 0.9, "100 K": 4.0, "200 K": 11.5, "298 K": 18.1, "600 K": 32.9, "1000 K": 45.0}, "isochoric_heat_capacity_J_per_K_mol_atoms": {"50 K": 2.3, "100 K": 7.3, "200 K": 14.6, "298 K": 18.7, "600 K": 23.0, "1000 K": 24.2}, "isochoric_specific_heat_at_298_K_J_per_g_K": 0.376, "mean_on_site_force_constant_N_per_m": {"Pd": 253, "Sb": 503, "O": 227}, "rms_displacement_along_one_axis_at_298_K_Å": null, "rms_displacement_along_one_axis_at_0_K_Å": null, "rms_displacement_by_axis_at_298_K_Å": null}, "ground_state": {"method": "r²SCAN", "program": "dft", "energy_above_hull_meV_per_atom": 0, "magnetic_order": "antiferromagnetic"}, "notes_on_the_results": {"notes": ["With so small a gap the electrons are smeared by 0.15 eV, as a metal's are, which can put some of them across it.", "The band gap in r²SCAN is too small for Born charges, so the LO–TO splitting is left out near Γ, and the top of each band of modes may be too low. So may the highest frequency, and any gap between the bands may be too wide or not be real.", "No mode is imaginary at the wavevectors that were calculated. Between them the interpolation dips to 10i cm⁻¹ in a few modes, which is probably its own error.", "The zone's boundary is listed only where a wave doubles the cell. The softest mode there has 55% of its kinetic energy on Sb, 23% on Pd and 22% on O, and moves the atoms mostly perpendicular to c.", "The displacements are unsettled and may be far off, and the sums at 50 to 200 K are less sure than the rest, since they rest on the longest waves, which the interpolation makes too soft.", "It's calculated as a metal, without LO–TO splitting, so if the real crystal has a gap, the top of each band of modes may be too low.", "The forces are those of its calculated antiferromagnetic order at 0 K.", "The remaining notes are on the crystal's structure and ground state.", "The ground state's band edges weren't searched for again with spin–orbit coupling, so its gap with that may be too wide.", "Without a U, the gap in r²SCAN of a compound with moments on an open d shell can be several times too narrow."]}, "run_times": {"this_property": ["r²SCAN single point, 132 runs (spin-polarised): from 37 s (36 atoms, 96 k-points) to 2.1 min (72 atoms, 48 k-points) on 16 vCPUs, summing to 3.2 h.", "phonopy, phonon spectrum and thermal properties from given force constants (18 atoms): 2 s on 4 vCPUs (AMD EPYC).", "phonopy, phonon density of states from given force constants (18 atoms): 2 s on 4 vCPUs (AMD EPYC).", "phonopy, phonon dispersion from given force constants (18 atoms): 1 s on 4 vCPUs (AMD EPYC).", "Together these used 51 vCPU-hours."]}}